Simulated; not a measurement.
{"formula": "Ag14AlSi", "space_group": "Amm2", "property": "orbital make-up of the electronic states", "method": {"name": "r²SCAN, with Löwdin's projections of the states", "program": "our DFT code", "known_error": "In our tests on 61 crystals, our DFT code and VASP agreed within 0.05 eV on a centre and 1 point on a share nine times in ten, but another choice of orbitals often changes a share by 10 to 60% of itself, and typically moves a centre by 0.1 eV, or by 0.3 for an early metal's d and 0.7 for a metal's p."}, "notes": ["Our DFT code projects the states on free atoms' orbitals, made orthogonal by Löwdin's method, and our own script averages over energy, so counts and shares are approximate.", "A shell's centre is the mean energy of the middle 80% of its filled states, over all its element's atoms, and its marks are the means around their 10% and 90% points. Its count includes its share of the bonds, so a formally empty shell has one too.", "Energies are from the Fermi level, and states are counted down to −12 eV, or −17 for Al 3p and Si 3p. A shell may have gaps between its marks, so its centre is a mean and needn't be a level. Weight in a distant band can pull a mark far out, and the centre too.", "Densities of states are of both spins, and are converged to about 5%, except beside narrow peaks and in dips. Those at the Fermi level are averaged over about 0.1 eV, so beside a steep edge they take in its tail."], "caution": "Some of these results are doubtful; see the notes after them.", "structure": {"cell": {"a": 9.377, "b": 5.787, "c": 10.023}, "sites": [["Ag", "2a", 0, 0, 0], ["Ag", "2a", 0, 0, 0.5], ["Ag", "4c", 0.2499, 0, 0.6694], ["Ag", "4c", 0.2499, 0, 0.1686], ["Ag", "4d", 0, 0.2499, 0.2516], ["Ag", "4e", 0.5, 0.2498, 0.5889], ["Ag", "8f", 0.2579, 0.2504, 0.4166], ["Al", "2b", 0.5, 0, 0.8344], ["Si", "2b", 0.5, 0, 0.3358]], "relaxed_in": "r²SCAN", "starting_structure": "a guess, made by putting other elements into a known structure and scaling its cell"}, "values": {"filled_shells": {"Ag 4d": {"electrons_per_atom": 9.9, "centre_eV": -4.91, "lower_mark_eV": -6.3, "upper_mark_eV": -3.5}, "Al 3p": {"electrons_per_atom": 2.6, "centre_eV": -3.76, "lower_mark_eV": -7.6, "upper_mark_eV": -0.6}, "Si 3p": {"electrons_per_atom": 3.1, "centre_eV": -3.63, "lower_mark_eV": -6.9, "upper_mark_eV": -0.6}}, "states_at_the_fermi_level_per_eV_per_atom": 0.27, "mean_states_per_eV_per_atom_in_ranges_from_the_fermi_level": {"−1.5 to 0 eV": 0.27, "−0.3 to 0 eV": 0.27, "0 to 0.3 eV": 0.26, "0 to 1.5 eV": 0.26}, "shares_at_the_fermi_level_percent": {"Ag 4d": 14, "Si 3p": 11, "Al 3p": 9, "the rest": 66}, "states_at_the_fermi_level_per_eV_per_atom_of_its_element": {"Ag 4d": 0.042, "Al 3p": 0.4, "Si 3p": 0.47}}, "ground_state": {"method": "r²SCAN", "program": "our DFT code", "energy_above_hull_meV_per_atom": 67, "magnetic_order": "none"}, "notes_on_the_results": {"notes": ["Within 1.5 eV of the Fermi level the density of states, per eV and atom and averaged over about 0.1 eV, is highest (0.31) at −0.40 eV. Within 1.5 eV of the Fermi level it is lowest (0.23) at +1.45 eV.", "The rest of the states lies in shells that aren't named, such as most elements' outer s, or in no orbital, as between the atoms. At the Fermi level it is so large that the named shells are a poor description. Most metals' empty p shells aren't projected on, so their neighbours' counts and shares take in part of that weight."]}, "run_times": {"this_property": ["Our DFT code, r²SCAN single point with density of states (16 atoms, 196 k-points, 1,183-point k-mesh for the density of states): 2.9 min on 16 vCPUs (Intel Xeon)."]}}